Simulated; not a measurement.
{"title": "Diffusion of P through Ta, as an interstitial", "series": ["Light impurities in Ta, between the sites", "P in elemental metals, between the sites"], "method": "Plane-wave PAW DFT in VASP 6.6.1, in a neutral periodic cell of the ideal crystal, of fixed size, with no spin–orbit coupling. The supercells have no spin, though PBEsol tested the guest's main structures for a moment. The learned potentials PET-OMat-S 1.0 and PET-MAD-S 1.6 proposed structures and shaped the optimiser's steps, and give none of the values. r²SCAN relaxed them with quicker settings: a coarse 2×2×2 k-mesh, a smearing of 0.2 eV, a cutoff of 400 eV, and softer PAW datasets, some with fewer semicore shells. Those also gave the guest's force constants, by central differences with the host held still. Its final energies are single points at 500 eV, with the recommended or harder datasets, on a 4×4×4 mesh in the coarse mesh's density (Harris's energy), extrapolated from a smearing of 0.1 eV to none. For those each structure was given any symmetry that it had within 0.1 Å, and stretched to those datasets' lattice, which was relaxed at 800 eV. r²SCAN+rVV10, PBEsol and RPBE gave single points at those structures on the coarse mesh, stretched to each one's own lattice (for r²SCAN+rVV10 only to first order, by the pressure), and take r²SCAN's correction for the mesh and its force constants. Each relaxed its own gases and elements.", "search": "Between them the potentials found 4 forms and tried 34 paths. r²SCAN's runs on those that could matter numbered 5 for single points, 1 for relaxations and 2 for searches for saddles. Each new saddle that converged was followed down to its ends. Twenty random cases were searched again, harder and from another seed but with the same potentials. They gave no path that was over 0.02 eV (1%) lower. The guest may push out a host atom that stays near, but the crystal has no other defect. In a real film, grain boundaries are often much faster than the lattice.", "definitions": "A migration barrier is the highest saddle of the lowest path found on which the guest can travel without end in those directions, over its lowest form. Directions are on the conventional cell's three axes. The diffusivity is a lone interstitial's, from harmonic transition-state theory for each hop found, summed over the crystal's network of them. It counts only the guest's own vibrations, and leaves out the host's, tunnelling, recrossing, expansion, melting and changes of phase. The theory fails where a barrier is under a few kT, and an error of 0.1 eV is 0.75 decades at 400 °C. The activation energy and D₀ are those of the tangent to ln D against 1/kT. The permeability is the interstitials' steady flux times a film's thickness, with 1 bar of each named gas on one side and no guest on the other. It assumes a dilute solution, surfaces in equilibrium with the gases, and that no compound of the guest forms, so under a reactive gas it's only a coefficient, to be scaled down to the guest's real activity. A relaxation volume is the defect's swelling of the crystal at a fixed shape: the rise in the cell's pressure times its volume, over the bulk modulus for an even scaling of the perfect crystal. A free crystal's can differ much where the crystal is anisotropic or its atoms shift under pressure, and a small one even in sign. The strain energy is roughly what the even swelling would release, and hasn't been taken off.", "known_errors": "We found no sound measurement for this sort of guest and host, so these values are unchecked. In tests, a still finer mesh moved barriers by up to 0.04 eV (3%) in eight cases, harder datasets at 600 eV by up to 0.01 eV (1%) in six, and a self-consistent density by as much in five. The fine mesh's own correction can be 0.2 eV (about 10%), so the path that the coarse one chose may not be quite the lowest. The cell's size wasn't tested. Relaxation volumes come from the coarse mesh, and were up to 12% off for five interstitials, and probably about 20% for copper's vacancy, though one doubtful test gave 50%. A hop that seemed to lie well under the highest had only one single point, which can miss its top.", "host": {"name": "Ta", "structure": "body-centred cubic", "space_group": "Im-3m (229)", "r²SCAN lattice constants, Å": [3.308, 3.308, 3.308], "r²SCAN bulk modulus, under a uniform stretch with no relaxation, GPa": 202, "supercell": "108 sites, about 14 Å or more from their images"}, "traps": "In r²SCAN, a vacancy binds this guest by 3.77 eV. With vacancies in equilibrium, r²SCAN has only about 10^-6 of the guests as interstitials at 400 °C. So a measured diffusivity would be that much lower, unless the guest moves faster with vacancies, which wasn't calculated. Such traps lower the effective diffusivity, but not the steady permeation by interstitials.", "values": {"migration barrier in all three dimensions, eV": {"static": {"r²SCAN": 0.96, "r²SCAN+rVV10": 0.96, "PBEsol": 0.93, "RPBE": 0.91}, "with zero-point energies": {"r²SCAN": 0.93, "r²SCAN+rVV10": 0.94, "PBEsol": 0.9, "RPBE": 0.88}}, "agreement": "r²SCAN, r²SCAN+rVV10, PBEsol and RPBE put the lowest static barrier from 0.91 to 0.96 eV, a spread of 5% of r²SCAN's value.", "diffusivity": {"log₁₀ D, with D in m²/s": {"100 °C": {"r²SCAN": -19.3, "r²SCAN+rVV10": -19.4, "PBEsol": -19.0, "RPBE": -18.8}, "400 °C": {"r²SCAN": -13.4, "r²SCAN+rVV10": -13.4, "PBEsol": -13.3, "RPBE": -13.2}, "800 °C": {"r²SCAN": -10.7, "r²SCAN+rVV10": -10.7, "PBEsol": -10.6, "RPBE": -10.5}}, "activation energy at 400 °C, eV": {"r²SCAN": 0.99, "r²SCAN+rVV10": 0.99, "PBEsol": 0.96, "RPBE": 0.94}, "log₁₀ D₀ at 400 °C, with D₀ in m²/s": {"r²SCAN": -6.0, "r²SCAN+rVV10": -6.0, "PBEsol": -6.1, "RPBE": -6.1}}, "log₁₀ of the permeability, in atoms m⁻¹ s⁻¹": {"under P₂": {"100 °C": {"r²SCAN": 15.6, "r²SCAN+rVV10": 17.6, "PBEsol": 13.1, "RPBE": 9.6}, "400 °C": {"r²SCAN": 16.7, "r²SCAN+rVV10": 17.8, "PBEsol": 15.3, "RPBE": 13.3}, "800 °C": {"r²SCAN": 17.3, "r²SCAN+rVV10": 18.0, "PBEsol": 16.4, "RPBE": 15.1}}, "under PH₃ and H₂": {"100 °C": {"r²SCAN": 9.3, "r²SCAN+rVV10": 11.2, "PBEsol": 5.5, "RPBE": 5.4}, "400 °C": {"r²SCAN": 15.7, "r²SCAN+rVV10": 16.7, "PBEsol": 13.5, "RPBE": 13.4}, "800 °C": {"r²SCAN": 18.8, "r²SCAN+rVV10": 19.4, "PBEsol": 17.4, "RPBE": 17.3}}}}, "the lowest form, in r²SCAN": {"form": "The guest lies 1.65 Å from the nearest site, which is one of Ta.", "guest's nearest atoms' distances, Å": {"Ta": [2.26, 2.26, 2.42, 2.42, 2.42, 2.42]}, "guest's Bader charge, e": -1.67, "guest's Bader volume, Å³": 16.5, "quanta of the guest's vibrations, meV": [48, 48, 70], "relaxation volume, Å³": 20.1, "strain energy of the fixed cell, eV": 0.13, "atoms around the guest (x y z from it, Å)": "Ta -2.26 0.00 0.00; Ta 2.26 0.00 0.00; Ta 0.00 -1.71 -1.71; Ta 0.00 1.71 -1.71; Ta 0.00 -1.71 1.71; Ta 0.00 1.71 1.71; Ta 1.68 0.00 -3.30; Ta 1.68 -3.30 0.00"}, "the highest saddle for travel in all three dimensions, in r²SCAN": {"on a hop in which": "the guest moves 1.65 Å", "form": "The guest lies 1.85 Å from the nearest site, which is one of Ta.", "guest's nearest atoms' distances, Å": {"Ta": [2.33, 2.33, 2.33, 2.33, 2.83, 2.83, 2.83, 2.83]}, "guest's Bader charge, e": -1.56, "guest's Bader volume, Å³": 16.6, "quanta of the guest's vibrations across the path, meV": [58, 58], "relaxation volume, Å³": 20.5, "strain energy of the fixed cell, eV": 0.14, "atoms around the guest (x y z from it, Å)": "Ta -2.16 -0.86 0.00; Ta 0.00 0.86 -2.16; Ta 2.16 -0.86 0.00; Ta 0.00 0.86 2.16; Ta 0.00 -2.33 -1.60; Ta 0.00 -2.33 1.60; Ta -1.60 2.33 0.00; Ta 1.60 2.33 0.00"}, "path": {"about": "These hops can be repeated without end, with any steps between forms that differ by under 0.35 Å, which are taken to have no barrier and aren't listed. Energies here are r²SCAN's with the quicker settings, which can be 0.1 eV or more off, over form A, which is the lowest. A form with no energy wasn't fully relaxed in DFT, and its shape may be a learned potential's.", "forms": {"A": {"energy, eV": 0.0, "form": "The guest lies 1.65 Å from the nearest site, which is one of Ta.", "guest's nearest atoms' distances, Å": {"Ta": [2.26, 2.26, 2.42, 2.42, 2.42, 2.42]}}}, "hops": [{"from": "A", "to": "A", "in which": "the guest moves 1.65 Å", "top, eV": 0.96}]}, "run_times": ["a perfect crystal, relaxed in r²SCAN in VASP, 3 runs (1 atoms): 37 to 83 s each on 32 vCPUs (AMD EPYC, Intel Xeon).", "a perfect crystal, relaxed in PBEsol in VASP, 2 runs (1 atoms): 37 to 65 s each on 32 vCPUs (AMD EPYC, Intel Xeon).", "a perfect crystal, relaxed in RPBE in VASP, 2 runs (1 atoms): 53 to 56 s each on 32 vCPUs (AMD EPYC).", "a perfect crystal, relaxed in r²SCAN+rVV10 in VASP, 2 runs (1 atoms): 51 to 73 s each on 32 vCPUs (AMD EPYC).", "a reference gas, relaxed in r²SCAN in VASP, with its vibrations, 3 runs (2 to 4 atoms): 186 to 377 s each on 16 vCPUs (AMD EPYC).", "a reference gas, relaxed in PBEsol in VASP, with its vibrations, 3 runs (2 to 4 atoms): 65 to 195 s each on 16 vCPUs (AMD EPYC, Intel Xeon).", "a reference gas, relaxed in RPBE in VASP, with its vibrations, 3 runs (2 to 4 atoms): 90 to 153 s each on 16 vCPUs (AMD EPYC).", "a reference gas, relaxed in r²SCAN+rVV10 in VASP, with its vibrations, 3 runs (2 to 4 atoms): 446 to 859 s each on 16 vCPUs (AMD EPYC).", "single points in r²SCAN and r²SCAN+rVV10 in VASP, with Bader charges by critic2, and r²SCAN's levels on the fine mesh, 4 runs (108 to 109 atoms): 4,610 to 12,584 s each on 32 vCPUs (AMD EPYC).", "a PBEsol single point in VASP, on the coarse mesh, 4 runs (108 to 109 atoms): 1,259 to 2,012 s each on 16 vCPUs (AMD EPYC, Intel Xeon).", "a RPBE single point in VASP, on the coarse mesh, 4 runs (108 to 109 atoms): 1,278 to 1,789 s each on 16 vCPUs (AMD EPYC).", "a search for forms and paths with the learned potential PET-OMat-S 1.0, which only proposes structures (109 atoms): 253 s on 8 vCPUs (AMD EPYC).", "a search for forms and paths with the learned potential PET-MAD-S 1.6, which only proposes structures (109 atoms): 289 s on 8 vCPUs (Intel Xeon).", "the choice of the next runs, with any further paths from the learned potential PET-OMat-S 1.0, 4 runs: 2 to 3 s each on 4 vCPUs (AMD EPYC, Intel Xeon).", "a r²SCAN single point in VASP, to screen a proposed structure, 5 runs (109 atoms): 1,780 to 2,411 s each on 16 vCPUs (AMD EPYC, Intel Xeon).", "a r²SCAN relaxation in VASP, with the guest's force constants (109 atoms): 4,569 s on 32 vCPUs (Intel Xeon).", "a r²SCAN search for a saddle in VASP, with the guest's force constants and a descent to its ends, 2 runs (109 atoms): 6,541 to 9,671 s each on 32 vCPUs (AMD EPYC, Intel Xeon).", "PBEsol single points in VASP, with and without spin, 2 runs (109 atoms): 3,067 to 3,987 s each on 16 vCPUs (AMD EPYC)."]}